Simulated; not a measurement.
{"formula": "RbCuF4", "space_group": "P2_1/c", "property": "orbital make-up of the electronic states", "method": {"name": "r²SCAN, with Löwdin's projections of the states", "program": "our DFT code", "known_error": "In our tests on 61 crystals, our DFT code and VASP agreed within 0.05 eV on a centre and 1 point on a share nine times in ten, but another choice of orbitals often changes a share by 10 to 60% of itself, and typically moves a centre by 0.1 eV, or by 0.3 for an early metal's d and 0.7 for a metal's p."}, "notes": ["Our DFT code projects the states on free atoms' orbitals, made orthogonal by Löwdin's method, and our own script averages over energy, so counts and shares are approximate.", "A shell's centre is the mean energy of the middle 80% of its filled states, over all its element's atoms, and its marks are the means around their 10% and 90% points. Its count includes its share of the bonds, so a formally empty shell has one too.", "What a shell has below the lowest energy that is counted, as in the 2s bands of N, O and F, is left out, so its count can be short.", "Energies are from the valence-band top, and states are counted down to −12 eV, or −17 for Rb 4p. A shell may have gaps between its marks, so its centre is a mean and needn't be a level. Weight in a distant band can pull a mark far out, and the centre too.", "The shares of the highest filled and the lowest empty state are means over any states that are degenerate with them. Those within 0.3 eV can differ, since a flatter band nearby can outweigh that state.", "The rest of the states lies in shells that aren't named, such as most elements' outer s, or in no orbital, as between the atoms. Most metals' empty p shells aren't projected on, so their neighbours' counts and shares take in part of that weight.", "These states are calculated without spin–orbit coupling, which would split Rb 4p.", "The remaining notes are on the crystal's structure and ground state.", "In our tests on oxides and fluorides of Cu or Ag that is beyond divalent, the gap in r²SCAN was typically 45 to 65% narrower than HSE06's, which may itself be too wide."], "caution": "The crystal's structure or ground state is in some doubt; see the notes after the results.", "structure": {"cell": {"a": 5.973, "b": 5.423, "c": 5.621, "beta": 90.63}, "sites": [["Rb", "2a", 0, 0, 0], ["Cu", "2d", 0.5, 0, 0.5], ["F", "4e", 0.2042, 0.0186, 0.4985], ["F", "4e", 0.4825, 0.7221, 0.3341]], "relaxed_in": "r²SCAN", "starting_structure": "a guess, made by putting other elements into another crystal's structure, and relaxing or resizing it with learned potentials"}, "values": {"filled_shells": {"Rb 4p": {"electrons_per_atom": 6.0, "centre_eV": -8.08, "lower_mark_eV": -8.3, "upper_mark_eV": -7.9}, "Cu 3d": {"electrons_per_atom": 8.8, "centre_eV": -2.61, "lower_mark_eV": -5.2, "upper_mark_eV": -0.6}, "F 2p": {"electrons_per_atom": 5.6, "centre_eV": -2.77, "lower_mark_eV": -5.1, "upper_mark_eV": -1.1}}, "shares_within_0.3_eV_of_the_valence_band_top_percent": {"Cu 3d": 58, "F 2p": 38, "the rest": 4}, "shares_within_0.3_eV_of_the_conduction_band_bottom_percent": {"Cu 3d": 50, "F 2p": 47, "the rest": 3}, "shares_of_the_highest_filled_state_percent": {"Cu 3d": 55, "F 2p": 40, "the rest": 5}, "shares_of_the_lowest_empty_state_percent": {"Cu 3d": 51, "F 2p": 46, "the rest": 3}}, "ground_state": {"method": "r²SCAN", "program": "our DFT code", "energy_above_hull_meV_per_atom": 41, "magnetic_order": "none"}, "notes_on_the_results": {"notes": ["The highest energy at which Rb 4p holds most of the states is −7.77 eV, and the next band begins 1.90 eV above that.", "The remaining notes are on the crystal's structure and ground state.", "The crystal's relaxation moved far from the starting structure.", "The crystal lies 41 meV per atom above another structure of this formula, one from our own calculations in space group P-62m."]}, "run_times": {"this_property": ["Our DFT code, r²SCAN single point with density of states (12 atoms, 5×5×5 k-mesh, 10×10×10 k-mesh for the density of states): 15 s on 16 vCPUs (AMD EPYC)."]}}